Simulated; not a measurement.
{"series": "F at the Σ3 (111)[1-10] symmetric tilt boundary of bcc metals", "what_changes": "the host", "about": "These values are gathered from the members' own records, and the series may have further members that aren't given here. A pair of members is compared in the methods that have both. The methods disagree on it if two put it in opposite orders, each by more than any stated margin, and it's otherwise too close to tell if one is within that margin. Signs are counted likewise. A percentage is null where the mean size is within the margin. Agreement between methods doesn't show that they're right.", "quantities": [{"quantity": "segregation energy, in eV: the guest's lowest form at the boundary less its lowest in the bulk, so negative where it's bound", "methods_and_checks": ["r²SCAN relaxations, from a learned potential's search, with the other methods as single points on those structures, scaled to their own lattices. They're at 0 K, with one guest in a small periodic cell. In our tests on 14 cases in metals, twice the area moved the lowest segregation energy by 0.04 eV on average (6% of the mean size, and at most 0.20 eV), and the change in the work of separation by 0.05 eV on average (5% of the mean size, and at most 0.39 eV). Harder searches on other potentials found a form over 0.05 eV lower, in the bulk or at the boundary, in none of 40 random cases, and on the faces in 1 of 40. This sort missed its lab check, of segregation energies in metals. Differences between guests' enthalpies in one metal were off by 0.43 eV, or 139% of their measured size. The median of three of our higher-energy boundaries stood for a polycrystal. Ours is the lowest site's energy at 0 K, while a measurement is made hot, and averages over many sites."], "members": [{"member": "Mo", "r²SCAN": -2.43, "PBEsol": -2.26, "RPBE": -2.07}, {"member": "W", "r²SCAN": -3.06, "PBEsol": -2.79, "RPBE": -2.6}], "agreement": {"margin": 0.05, "all methods": {"on_each_member's_sign": {"agree": 2, "disagree": 0}, "on_each_pair's_order": {"agree": 1, "disagree": 0}}, "PBEsol against r²SCAN": {"on_each_member's_sign": {"agree": 2, "disagree": 0}, "on_each_pair's_order": {"agree": 1, "disagree": 0}, "mean_difference": 0.22, "mean_absolute_difference_as_percent_of_the_mean_size": 8.0, "mean_absolute_difference_in_changes_between_members_as_percent_of_their_mean_size": 15.9}, "RPBE against r²SCAN": {"on_each_member's_sign": {"agree": 2, "disagree": 0}, "on_each_pair's_order": {"agree": 1, "disagree": 0}, "mean_difference": 0.41, "mean_absolute_difference_as_percent_of_the_mean_size": 14.9, "mean_absolute_difference_in_changes_between_members_as_percent_of_their_mean_size": 15.9}}}, {"quantity": "change in the ideal work of separation, in eV for each guest, when the boundary is parted into two free faces, with the guest in its lowest form on or just under either face", "methods_and_checks": ["r²SCAN relaxations, from a learned potential's search, with the other methods as single points on those structures, scaled to their own lattices. They're at 0 K, with one guest in a small periodic cell. In our tests on 14 cases in metals, twice the area moved the lowest segregation energy by 0.04 eV on average (6% of the mean size, and at most 0.20 eV), and the change in the work of separation by 0.05 eV on average (5% of the mean size, and at most 0.39 eV). Harder searches on other potentials found a form over 0.05 eV lower, in the bulk or at the boundary, in none of 40 random cases, and on the faces in 1 of 40. This sort passed its lab check, of the sign of a guest's effect on cohesion in metals. Most of those measurements are loose, and the size of the change is unchecked."], "members": [{"member": "Mo", "r²SCAN": -3.03, "PBEsol": -3.21, "RPBE": -3.45}, {"member": "W", "r²SCAN": -3.76, "PBEsol": -3.83, "RPBE": -4.12}], "agreement": {"margin": 0.05, "all methods": {"on_each_member's_sign": {"agree": 2, "disagree": 0}, "on_each_pair's_order": {"agree": 1, "disagree": 0}}, "PBEsol against r²SCAN": {"on_each_member's_sign": {"agree": 2, "disagree": 0}, "on_each_pair's_order": {"agree": 1, "disagree": 0}, "mean_difference": -0.125, "mean_absolute_difference_as_percent_of_the_mean_size": 3.7, "mean_absolute_difference_in_changes_between_members_as_percent_of_their_mean_size": 15.1}, "RPBE against r²SCAN": {"on_each_member's_sign": {"agree": 2, "disagree": 0}, "on_each_pair's_order": {"agree": 1, "disagree": 0}, "mean_difference": -0.39, "mean_absolute_difference_as_percent_of_the_mean_size": 11.5, "mean_absolute_difference_in_changes_between_members_as_percent_of_their_mean_size": 8.2}}}]}